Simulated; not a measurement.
{"series": "Reactions of HfH2Cl2 in the gas: exchange at Hf–Cl", "what_changes": "the other molecule", "about": "These values are gathered from the members' own records, and the series may have further members that aren't given here. A pair of members is compared in the methods that have both. The methods disagree on it if two put it in opposite orders, each by more than any stated margin, and it's otherwise too close to tell if one is within that margin. Signs are counted likewise. A percentage is null where the mean size is within the margin. Agreement between methods doesn't show that they're right.", "quantities": [{"quantity": "the reaction's enthalpy at 298 K, in kJ/mol", "methods_and_checks": ["Single points in def2-TZVPD in PySCF, on ωB97X-D3(BJ) structures (or in a few cases ωB97X-V's) that the learned potential OrbMol-v2 proposed, with harmonic thermal terms. Each is one reaction of free molecules in the gas, which was listed by rule, and the pair may react faster in another way. Against measurements on small molecules, ωB97M-V missed three of our five marks. Its reaction enthalpies are off by 7 kJ/mol on average (8%) in 27 cases with no transition metal, which passed, and by 20 (24%) in 14 with one, which missed. Its 16 rates of abstraction are off threefold on average, which passed. Its 12 other rates are off twentyfold, and their changes between like cases by 106%, which missed. The worst are its only two of transition metals: Ti(NMe2)4 with NH3 is ten million times too slow, for no known reason, and Fe(CO)4 with H2, which changes spin, 20,000 times too fast. Its 20 activation energies are off by 7 kJ/mol (42%), which missed. In that order CCSD(T), which lacks that Ti case, is off by 6%, 16%, elevenfold, eightfold and 21%. Four more cases have no calculated rate. Nearly all the rates are of silanes and germanes, and none is of Mo, W, Ru, Rh or Ir, nor of an exchange between centres, a silylation, an addition to an oxo or a transfer of O."], "members": [{"member": "HfH2Cl2 + AlH3 → HfH3Cl + AlH2Cl", "note": "Its own record has doubts.", "ωB97M-V": 53.5, "PW6B95-D3(BJ)": 56.9, "PBE0-D3(BJ)": 56.5, "r²SCAN-D4": 57.8}, {"member": "HfH2Cl2 + BH3 → HfH3Cl + BH2Cl", "note": "Its own record has doubts.", "ωB97M-V": 117.8, "PW6B95-D3(BJ)": 118.6, "PBE0-D3(BJ)": 116.8, "r²SCAN-D4": 121.8}, {"member": "HfH2Cl2 + H2 → HfH3Cl + HCl", "ωB97M-V": 204.3, "PW6B95-D3(BJ)": 210.3, "PBE0-D3(BJ)": 206.1, "r²SCAN-D4": 216.8}, {"member": "HfH2Cl2 + SiH4 → HfH3Cl + SiH3Cl", "ωB97M-V": 129.8, "PW6B95-D3(BJ)": 134.2, "PBE0-D3(BJ)": 132.9, "r²SCAN-D4": 137.9}], "agreement": {"margin": 4.0, "all methods": {"on_each_member's_sign": {"agree": 4, "disagree": 0}, "on_each_pair's_order": {"agree": 6, "disagree": 0}}, "PW6B95-D3(BJ) against ωB97M-V": {"on_each_member's_sign": {"agree": 4, "disagree": 0}, "on_each_pair's_order": {"agree": 6, "disagree": 0}, "mean_difference": 3.65, "mean_absolute_difference_as_percent_of_the_mean_size": 2.9, "mean_absolute_difference_in_changes_between_members_as_percent_of_their_mean_size": 3.6}, "PBE0-D3(BJ) against ωB97M-V": {"on_each_member's_sign": {"agree": 4, "disagree": 0}, "on_each_pair's_order": {"agree": 6, "disagree": 0}, "mean_difference": 1.72, "mean_absolute_difference_as_percent_of_the_mean_size": 1.8, "mean_absolute_difference_in_changes_between_members_as_percent_of_their_mean_size": 2.9}, "r²SCAN-D4 against ωB97M-V": {"on_each_member's_sign": {"agree": 4, "disagree": 0}, "on_each_pair's_order": {"agree": 6, "disagree": 0}, "mean_difference": 7.22, "mean_absolute_difference_as_percent_of_the_mean_size": 5.7, "mean_absolute_difference_in_changes_between_members_as_percent_of_their_mean_size": 6.3}}}]}